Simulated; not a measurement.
{"material": "P-4m2 HgCdTe₂(112) [zincblende (110)] on I-42d CuAlS₂(110)", "family": "junctions of semiconductors and insulators", "design": {"substrate": "CuAlS2", "film": "HgCdTe2", "fit": 1}, "method": "One abrupt interface between two stoichiometric slabs in vacuum, at 0 K, with the film strained to the substrate. Indices are on the axes of each space group's standard setting. Each crystal was relaxed beforehand in r²SCAN+rVV10 in VASP. The learned potential PET-MAD ranked its faces and endings, and with D3 chose the arrangement, and but for magnetic metals and some other magnets set the film's thinning and inner displacements and each slab's far face, which DFT holds as they are. r²SCAN+rVV10 in our DFT code (PAW, 480 eV, dipole correction) relaxed up to 6 Å on each side of the interface, and the same atoms of each slab alone, for up to three pairs of endings. The values are those of the pair with the highest work of separation less the cost of its two cuts, which is the potential's less what the bare slabs gain in DFT. Band edges are those of the unstrained bulk crystals in HSE06, plus any spin–orbit shift from r²SCAN in VASP, lined up by the atoms' potentials in each slab's middle, and followed to the interface along any field there.", "check_against_measurements": {"summary": "The valence offsets were compared with published measurements on 103 pairs, whatever face was measured, and the conduction offsets on 40, many of them derived from measured gaps. They were 0.91 and 0.93 eV off (root mean square). Half of the valence offsets were within 0.38 eV, but 19 missed by over 1 eV, and the worst by 3.9 eV. Sorted afterwards, those with a face that is said to be made neutral by a partly filled plane, or with a warning of a field, did no better than predicting no change, and those with a gap of over 6 eV were about 1.2 eV off. The work and the dipole are unchecked. About a fifth of the library was added after this comparison: most of its magnets, ordered alloys and semimetals, every crystal of over 24 atoms, and those with Pr, Nd or a noble gas.", "properties": {"valence offset": {"bar": "missed, with a mean error in a change of 0.92 eV, against a bar of 0.35 and 1.76 for predicting no change", "least_change_taken_as_resolved": "0.95 eV"}, "conduction offset": {"bar": "missed, with a mean error in a change of 0.70 eV, against a bar of 0.35 and 1.42 for predicting no change", "least_change_taken_as_resolved": "0.95 eV"}}}, "known_limit": "Our DFT code often warns that a k-mesh, which is shifted off Γ, lacks the crystal's symmetry. For 107 bulk crystals with that warning, the HSE06 gaps were within 0.1 eV of VASP's. Its effect on the slabs is untested.", "warnings": ["Spin–orbit coupling may close or invert HgCdTe₂'s gap, which these edges don't allow for, so they may be out by a few tenths of an eV.", "HgCdTe₂ is a small ordered cell, which stands for a crystal whose mixed atoms are usually disordered. Its gap and band edges may differ from a random one's by a few tenths of an eV.", "Nothing tests how far the two crystals would react in time, or whether this interface could be grown. Other faces, endings or oxygen contents can give very different values."], "caution": "Some of these results are doubtful; see the notes after them.", "substrate": {"formula": "CuAlS2", "space_group": "I-42d", "lattice_lengths_A": [5.277, 5.277, 10.446], "face": "(110)", "cells_in_the_ending": 1, "outer_planes_before_relaxing": "CuAlS₂, CuAlS₂ at 1.9 Å", "on_the_relaxed_bare_face": "each element's outermost atom lies at a depth of 0.0 Å for S, 0.9 Å for Cu and 0.9 Å for Al", "hse06_gap_eV": 3.14, "r2scan_rvv10_gap_without_spin_orbit_coupling_eV": 2.24, "spin_orbit_coupling_included": true, "bare_ionisation_energy_eV": 6.41, "bare_electron_affinity_eV": 3.28}, "film": {"formula": "HgCdTe2", "space_group": "P-4m2", "lattice_lengths_A": [4.609, 4.609, 6.555], "face": "(112)", "cells_in_the_ending": 1, "outer_planes_before_relaxing": "HgCdTe₂, HgCdTe₂ at 2.3 Å", "on_the_relaxed_bare_face": "each element's outermost atom lies at a depth of 0.0 Å for Te, 0.9 Å for Hg and 0.9 Å for Cd", "note": "The lattice lengths are the unstrained crystal's, and the bare levels the strained film's.", "hse06_gap_eV": 0.43, "r2scan_rvv10_gap_without_spin_orbit_coupling_eV": 0.29, "spin_orbit_coupling_included": true, "bare_ionisation_energy_eV": 5.14, "bare_electron_affinity_eV": 4.7}, "fit": "2 cells of HgCdTe₂(112) on 3 of CuAlS₂(110), with [1-10] along [1-11], in 116.9 Å² and 200 atoms; the film is strained by −1.0% and −2.0% in the plane and +1.5% along its normal", "values": {"valence_offset_eV": 0.71, "conduction_offset_eV": -1.99, "work_of_separation_J_per_m2": 0.25, "shortest_distance_across_A": 2.49, "interface_dipole_eV": -0.57, "alignment": "straddling (type I), with the lower conduction edge in HgCdTe₂ and the higher valence edge in HgCdTe₂"}, "standard_errors": {}, "definitions": {"valence_offset_eV": "The film's valence edge less the substrate's.", "conduction_offset_eV": "The film's conduction edge less the substrate's.", "work_of_separation_J_per_m2": "The energy to part the interface into two relaxed slabs, with the film still strained.", "shortest_distance_across_A": "The shortest distance between an atom of the substrate and one of the film.", "interface_dipole_eV": "How far joining raises the film's levels against the substrate's, from where a common vacuum level puts them."}, "search": ["the learned potential PET-MAD, with D3's dispersion, relaxed 32 placings, and has a work of separation of 0.29 J/m² for this one", "CuAlS₂ ends, before relaxing and in one cell of its face, in CuAlS₂, CuAlS₂ at 1.9 Å", "HgCdTe₂ ends, before relaxing and in one cell of its face, in HgCdTe₂, HgCdTe₂ at 2.3 Å", "HgCdTe₂'s indices are on its ordered cell's axes, and its (112) is the (110) face of its parent zincblende"], "other_endings": [], "bonding": "shortest distance across 2.49 Å (Hg–Al, the film's atom first); contacts within 1.17 times their covalent radii and 0.7 Å of both atoms' shortest: Hg–Al 0.9 per nm² at 2.49 Å, Te–Cu 1.7 per nm² at 2.57–2.60 Å, Cd–S 1.7 per nm² at 2.58–2.72 Å, Te–Al 1.7 per nm² at 2.63–2.74 Å, Hg–S 0.9 per nm² at 2.77 Å, Hg–Cu 0.9 per nm² at 2.94 Å", "structure": {"cell_A": [[6.419, 0.0, 0.0], [0.177, 18.218, 0.0], [0.0, 0.0, 53.76]], "symbols": "S Cu Al S S Cu Al S S Cu Al S S Cu Al S S Cu Al S S Cu Al S S Cu Al S S Cu Al S S Cu Al S S Cu Al S S Cu Al S S Cu Al S S Cu Al S S Cu Al S S Cu Al S S Cu Al S S Cu Al S S Cu Al S S Cu Al S S Cu Al S S Cu Al S S Cu Al S S Cu Al S S Cu Al S S Cu Al S S Cu Al S S Cu Al S S Cu Al S S Cu Al S S Cu Al S Te Hg Cd Te Te Hg Cd Te Te Hg Cd Te Te Hg Cd Te Te Hg Cd Te Te Hg Cd Te Te Hg Cd Te Te Hg Cd Te Te Hg Cd Te Te Hg Cd Te Te Hg Cd Te Te Hg Cd Te Te Hg Cd Te Te Hg Cd Te Te Hg Cd Te Te Hg Cd Te Te Hg Cd Te Te Hg Cd Te Te Hg Cd Te Te Hg Cd Te", "substrate_atoms": 120, "positions_from_the_learned_potential_A": [[5.42, 5.33, 6.51], [2.86, 0.17, 7.42], [5.09, 3.42, 7.43], [3.22, 2.35, 6.88], [0.04, 2.18, 8.69], [0.37, 17.98, 8.53], [2.13, 3.02, 8.71], [2.25, 5.28, 8.78], [3.21, 2.27, 10.58], [5.38, 3.02, 10.54], [3.23, 0.01, 10.58], [5.44, 5.32, 10.61], [2.21, 5.33, 12.43], [2.17, 3.04, 12.45], [6.42, 0.0, 12.45], [6.43, 2.26, 12.48], [5.39, 5.29, 14.29], [3.21, 0.0, 14.32], [5.38, 3.04, 14.32], [3.25, 2.3, 14.34], [0.04, 2.3, 16.16], [6.42, 0.0, 16.18], [2.17, 3.04, 16.18], [2.18, 5.29, 16.21], [3.22, 2.26, 18.02], [5.38, 3.04, 18.05], [3.21, 0.0, 18.05], [5.42, 5.33, 18.07], [2.2, 5.32, 19.88], [2.18, 3.02, 19.92], [0.19, 18.2, 19.96], [0.03, 2.24, 19.86], [5.42, 5.31, 21.71], [3.48, 18.1, 21.98], [5.35, 3.05, 21.67], [3.26, 2.22, 21.75], [6.42, 2.34, 23.44], [6.07, 0.09, 23.62], [2.12, 3.12, 23.51], [2.3, 5.35, 23.57], [3.34, 11.4, 6.51], [0.78, 6.25, 7.42], [3.01, 9.49, 7.43], [1.14, 8.42, 6.88], [4.37, 8.26, 8.69], [4.53, 5.83, 8.53], [6.47, 9.09, 8.71], [0.17, 11.36, 8.78], [1.13, 8.34, 10.58], [3.3, 9.09, 10.54], [1.15, 6.08, 10.58], [3.36, 11.4, 10.61], [0.12, 11.41, 12.43], [6.51, 9.11, 12.45], [4.34, 6.07, 12.45], [4.35, 8.33, 12.48], [3.31, 11.37, 14.29], [1.13, 6.07, 14.32], [3.3, 9.11, 14.32], [1.17, 8.37, 14.34], [4.37, 8.37, 16.16], [4.34, 6.07, 16.18], [6.51, 9.11, 16.18], [6.52, 11.37, 16.21], [1.14, 8.33, 18.02], [3.3, 9.11, 18.05], [1.13, 6.07, 18.05], [3.33, 11.41, 18.07], [0.15, 11.36, 19.84], [6.48, 9.05, 19.94], [4.33, 6.09, 19.91], [4.3, 8.34, 19.95], [3.37, 11.34, 21.7], [1.15, 6.1, 21.79], [3.21, 9.06, 21.83], [1.06, 8.38, 21.88], [4.19, 8.36, 23.69], [4.44, 6.06, 23.68], [6.26, 9.21, 23.66], [6.36, 11.42, 23.6], [1.26, 17.47, 6.51], [5.12, 12.32, 7.42], [0.93, 15.57, 7.43], [5.48, 14.5, 6.88], [2.29, 14.33, 8.69], [2.45, 11.91, 8.53], [4.39, 15.16, 8.71], [4.51, 17.43, 8.78], [5.47, 14.41, 10.58], [1.22, 15.17, 10.54], [5.49, 12.16, 10.58], [1.27, 17.47, 10.61], [4.46, 17.48, 12.43], [4.43, 15.18, 12.45], [2.26, 12.15, 12.45], [2.27, 14.4, 12.48], [1.22, 17.44, 14.29], [5.47, 12.15, 14.32], [1.22, 15.18, 14.32], [5.5, 14.44, 14.34], [2.29, 14.44, 16.16], [2.26, 12.15, 16.18], [4.43, 15.18, 16.18], [4.43, 17.44, 16.21], [5.47, 14.4, 18.02], [1.22, 15.18, 18.05], [5.47, 12.15, 18.05], [1.25, 17.48, 18.07], [4.45, 17.49, 19.93], [4.47, 15.2, 19.94], [2.26, 12.15, 19.91], [2.31, 14.42, 19.94], [1.22, 17.47, 21.86], [5.52, 12.19, 21.67], [1.32, 15.21, 21.82], [5.61, 14.46, 21.79], [2.45, 14.37, 23.64], [1.91, 12.23, 23.11], [4.61, 15.15, 23.69], [4.26, 17.3, 23.94], [3.02, 2.3, 47.25], [4.48, 18.19, 46.39], [4.36, 4.57, 46.38], [2.99, 6.83, 47.2], [6.45, 4.56, 44.57], [1.74, 2.29, 44.77], [1.68, 6.85, 44.7], [6.38, 0.04, 44.58], [3.18, 6.86, 42.28], [4.78, 4.55, 42.29], [4.77, 0.01, 42.28], [3.13, 2.27, 42.29], [6.32, 0.02, 39.94], [1.6, 6.82, 39.94], [1.58, 2.27, 39.94], [6.36, 4.54, 39.94], [3.14, 2.28, 37.59], [4.92, 18.19, 37.6], [4.81, 4.53, 37.59], [3.17, 6.8, 37.6], [6.37, 4.55, 35.25], [1.55, 2.23, 35.25], [1.62, 6.8, 35.25], [6.49, 18.17, 35.25], [3.18, 6.81, 32.9], [4.78, 4.5, 32.91], [4.94, 18.17, 32.9], [3.13, 2.22, 32.91], [6.5, 18.19, 30.56], [1.6, 6.76, 30.56], [1.58, 2.22, 30.55], [6.36, 4.48, 30.56], [3.44, 2.07, 28.49], [4.86, 8.94, 28.04], [4.85, 4.46, 28.24], [3.16, 6.7, 28.23], [5.64, 4.85, 25.64], [2.79, 2.36, 25.79], [1.63, 6.14, 25.93], [0.57, 8.88, 26.15], [3.11, 11.4, 47.25], [4.39, 9.08, 46.39], [4.45, 13.68, 46.38], [3.07, 15.94, 47.2], [6.53, 13.67, 44.57], [1.83, 11.4, 44.77], [1.77, 15.96, 44.7], [6.47, 9.15, 44.58], [3.27, 15.97, 42.28], [4.87, 13.66, 42.29], [4.85, 9.11, 42.28], [3.22, 11.38, 42.29], [6.41, 9.13, 39.94], [1.68, 15.92, 39.94], [1.67, 11.38, 39.94], [6.45, 13.65, 39.94], [3.22, 11.39, 37.59], [4.83, 9.08, 37.6], [4.9, 13.64, 37.59], [3.26, 15.91, 37.6], [6.46, 13.66, 35.25], [1.64, 11.34, 35.25], [1.71, 15.91, 35.25], [6.4, 9.06, 35.25], [3.27, 15.92, 32.9], [4.87, 13.61, 32.91], [4.85, 9.06, 32.9], [3.22, 11.33, 32.91], [6.41, 9.08, 30.56], [1.68, 15.87, 30.56], [1.67, 11.33, 30.55], [6.45, 13.59, 30.56], [3.14, 11.32, 28.08], [5.2, 17.88, 28.0], [4.68, 13.61, 28.41], [3.21, 15.93, 28.2], [5.96, 14.17, 25.91], [1.06, 11.78, 26.16], [1.77, 15.99, 25.75], [0.47, 0.25, 26.1]], "relaxed_positions_A": [[5.42, 5.33, 6.51], [2.86, 0.17, 7.42], [5.09, 3.42, 7.43], [3.22, 2.35, 6.88], [0.04, 2.18, 8.69], [0.37, 17.98, 8.53], [2.13, 3.02, 8.71], [2.25, 5.28, 8.78], [3.21, 2.27, 10.58], [5.38, 3.02, 10.54], [3.23, 0.01, 10.58], [5.44, 5.32, 10.61], [2.21, 5.33, 12.43], [2.17, 3.04, 12.45], [6.42, 0.0, 12.45], [6.43, 2.26, 12.48], [5.39, 5.29, 14.29], [3.21, 0.0, 14.32], [5.38, 3.04, 14.32], [3.25, 2.3, 14.34], [0.04, 2.3, 16.16], [6.42, 0.0, 16.18], [2.17, 3.04, 16.18], [2.18, 5.29, 16.21], [3.22, 2.26, 18.02], [5.38, 3.04, 18.05], [3.21, 0.0, 18.05], [5.42, 5.33, 18.07], [2.21, 5.33, 19.89], [2.19, 3.03, 19.91], [0.19, 18.21, 19.94], [0.03, 2.25, 19.88], [5.41, 5.33, 21.71], [3.49, 18.13, 21.99], [5.36, 3.06, 21.68], [3.26, 2.24, 21.76], [6.44, 2.36, 23.48], [6.07, 0.11, 23.61], [2.16, 3.12, 23.53], [2.27, 5.36, 23.6], [3.34, 11.4, 6.51], [0.78, 6.25, 7.42], [3.01, 9.49, 7.43], [1.14, 8.42, 6.88], [4.37, 8.26, 8.69], [4.53, 5.83, 8.53], [6.47, 9.09, 8.71], [0.17, 11.36, 8.78], [1.13, 8.34, 10.58], [3.3, 9.09, 10.54], [1.15, 6.08, 10.58], [3.36, 11.4, 10.61], [0.12, 11.41, 12.43], [6.51, 9.11, 12.45], [4.34, 6.07, 12.45], [4.35, 8.33, 12.48], [3.31, 11.37, 14.29], [1.13, 6.07, 14.32], [3.3, 9.11, 14.32], [1.17, 8.37, 14.34], [4.37, 8.37, 16.16], [4.34, 6.07, 16.18], [6.51, 9.11, 16.18], [6.52, 11.37, 16.21], [1.14, 8.33, 18.02], [3.3, 9.11, 18.05], [1.13, 6.07, 18.05], [3.33, 11.41, 18.07], [0.15, 11.39, 19.86], [6.48, 9.08, 19.94], [4.33, 6.11, 19.9], [4.3, 8.36, 19.96], [3.34, 11.37, 21.75], [1.15, 6.07, 21.79], [3.22, 9.07, 21.84], [1.07, 8.37, 21.88], [4.2, 8.36, 23.71], [4.42, 6.05, 23.67], [6.28, 9.18, 23.66], [6.33, 11.39, 23.65], [1.26, 17.47, 6.51], [5.12, 12.32, 7.42], [0.93, 15.57, 7.43], [5.48, 14.5, 6.88], [2.29, 14.33, 8.69], [2.45, 11.91, 8.53], [4.39, 15.16, 8.71], [4.51, 17.43, 8.78], [5.47, 14.41, 10.58], [1.22, 15.17, 10.54], [5.49, 12.16, 10.58], [1.27, 17.47, 10.61], [4.46, 17.48, 12.43], [4.43, 15.18, 12.45], [2.26, 12.15, 12.45], [2.27, 14.4, 12.48], [1.22, 17.44, 14.29], [5.47, 12.15, 14.32], [1.22, 15.18, 14.32], [5.5, 14.44, 14.34], [2.29, 14.44, 16.16], [2.26, 12.15, 16.18], [4.43, 15.18, 16.18], [4.43, 17.44, 16.21], [5.47, 14.4, 18.02], [1.22, 15.18, 18.05], [5.47, 12.15, 18.05], [1.25, 17.48, 18.07], [4.46, 17.5, 19.93], [4.47, 15.21, 19.93], [2.27, 12.15, 19.91], [2.3, 14.42, 19.95], [1.22, 17.48, 21.86], [5.52, 12.19, 21.73], [1.32, 15.22, 21.82], [5.6, 14.47, 21.8], [2.44, 14.4, 23.66], [1.89, 12.23, 23.24], [4.61, 15.16, 23.7], [4.28, 17.33, 23.95], [3.0, 2.27, 47.23], [4.45, 18.16, 46.37], [4.34, 4.55, 46.36], [2.96, 6.81, 47.18], [6.42, 4.54, 44.56], [1.72, 2.27, 44.75], [1.66, 6.83, 44.68], [6.36, 0.02, 44.57], [3.16, 6.84, 42.27], [4.76, 4.53, 42.27], [4.74, -0.02, 42.27], [3.11, 2.25, 42.27], [6.3, -0.0, 39.92], [1.57, 6.79, 39.93], [1.56, 2.25, 39.92], [6.34, 4.52, 39.93], [3.11, 2.26, 37.58], [4.89, 18.17, 37.58], [4.79, 4.51, 37.57], [3.15, 6.78, 37.58], [6.35, 4.53, 35.23], [1.53, 2.21, 35.24], [1.6, 6.78, 35.23], [6.47, 18.15, 35.24], [3.16, 6.79, 32.88], [4.76, 4.48, 32.89], [4.92, 18.15, 32.88], [3.11, 2.2, 32.89], [6.48, 18.17, 30.54], [1.57, 6.74, 30.55], [1.56, 2.2, 30.54], [6.34, 4.46, 30.54], [3.41, 1.98, 28.48], [4.9, 8.86, 27.97], [4.81, 4.36, 28.25], [3.17, 6.63, 28.22], [5.56, 4.82, 25.61], [2.87, 2.33, 25.78], [1.55, 6.12, 25.96], [0.63, 8.85, 26.15], [3.09, 11.38, 47.23], [4.37, 9.06, 46.37], [4.42, 13.66, 46.36], [3.05, 15.92, 47.18], [6.51, 13.65, 44.56], [1.81, 11.37, 44.75], [1.74, 15.94, 44.68], [6.45, 9.13, 44.57], [3.25, 15.95, 42.27], [4.85, 13.64, 42.27], [4.83, 9.09, 42.27], [3.2, 11.36, 42.27], [6.39, 9.11, 39.92], [1.66, 15.9, 39.93], [1.64, 11.36, 39.92], [6.43, 13.62, 39.93], [3.2, 11.37, 37.58], [4.81, 9.06, 37.58], [4.88, 13.62, 37.57], [3.24, 15.89, 37.58], [6.43, 13.64, 35.23], [1.62, 11.32, 35.24], [1.69, 15.89, 35.23], [6.38, 9.04, 35.24], [3.25, 15.9, 32.88], [4.85, 13.59, 32.89], [4.83, 9.04, 32.88], [3.2, 11.31, 32.89], [6.39, 9.06, 30.54], [1.66, 15.85, 30.55], [1.64, 11.31, 30.54], [6.43, 13.57, 30.54], [3.14, 11.27, 28.06], [5.2, 17.8, 27.99], [4.65, 13.57, 28.41], [3.17, 15.9, 28.19], [5.89, 14.16, 25.9], [1.19, 11.84, 26.07], [1.68, 15.95, 25.77], [0.45, 0.26, 26.09]], "largest_force_eV_per_A": 0.028}, "notes_on_the_results": {"warnings": ["The joined cell has next to no gap in r²SCAN, so the offsets depend on how the states there are filled.", "The joined cell has rearranged, moving an atom of Hg in HgCdTe₂ by 1.4 Å, and another search could end elsewhere."]}, "run_times": ["structure search with the learned potential PET-MAD and D3 (200 atoms): 413 s on 16 vCPUs (AMD EPYC).", "r²SCAN+rVV10 potentials and edges of a bulk crystal in our DFT code, 2 runs (4 to 8 atoms): 4 to 6 s each on 16 vCPUs (AMD EPYC).", "HSE06 band edges of a bulk crystal in our DFT code, 2 runs (4 to 8 atoms): 8 to 15 s each on 16 vCPUs (AMD EPYC).", "r²SCAN+rVV10 relaxation of a slab in our DFT code, 3 runs (80 to 200 atoms): 228 to 2,827 s each on 16 vCPUs (Intel Xeon).", "r²SCAN+rVV10 single point of a slab in our DFT code, 3 runs (80 to 200 atoms): 102 to 811 s each on 16 vCPUs (Intel Xeon)."]}